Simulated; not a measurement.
{"material": "Im-3m Na(110) on Imma Zn₂SnO₄(010) [spinel (110)]", "family": "metals on semiconductors and insulators", "design": {"substrate": "Zn2SnO4", "film": "Na", "fit": 1}, "method": "One abrupt interface between two stoichiometric slabs in vacuum, at 0 K, with the film strained to the substrate. Indices are on the axes of each space group's standard setting. Each crystal was relaxed beforehand in r²SCAN+rVV10 in VASP. The learned potential PET-MAD ranked its faces and endings, and with D3 chose the arrangement, and but for magnetic metals and some other magnets set the film's thinning and inner displacements and each slab's far face, which DFT holds as they are. r²SCAN+rVV10 in our DFT code (PAW, 480 eV, dipole correction) relaxed up to 6 Å on each side of the interface, and the same atoms of each slab alone, for up to three pairs of endings. The values are those of the pair with the highest work of separation less the cost of its two cuts, which is the potential's less what the bare slabs gain in DFT. Band edges are those of the unstrained bulk crystals in HSE06, plus any spin–orbit shift from r²SCAN in VASP, lined up by the atoms' potentials in each slab's middle, and followed to the interface along any field there.", "check_against_measurements": {"summary": "The barriers were compared with published measurements on 249 pairs, whatever face was measured and with a pair's two barriers related by its measured gap, and were 0.45 eV off for electrons and 0.53 for holes (root mean square), with the largest misses on wide gaps. Their differences between two substrates under one metal beat predicting none, though for electrons only narrowly without the gaps of over 5 eV, but those between two metals on one substrate didn't: they were 0.44 eV off against 0.38, though 70% of those measured at 0.2 eV or more had the right sign. The works were compared with those of 62 pairs, mostly from liquid drops on ceramics or glass and then raised by 28% (the median by which the solid metals' calculated surface energies exceed their liquids' measured surface tensions), and were 0.76 J/m² too high on average, most of all on nitrides, SiC and diamond, and their differences were worse than predicting none (1.04 against 0.54 J/m²). The dipole is unchecked. Where two metals' barriers were calculated to differ by 0.65 eV or more, the measured difference was typically a third of that, so a ranking of metals is the calculation's, and may not hold in real contacts. The 25 electron barriers that were calculated at 0.6 eV or less, with 1.5 eV or more for holes, were 0.5 eV too low on average. About a fifth of the library was added after this comparison: most of its magnets, ordered alloys and semimetals, every crystal of over 24 atoms, and those with Pr, Nd or a noble gas. Eleven electron barriers with those metals, seven of them Cr's, were then 0.77 eV off, or 0.43 without Cr on BN, which was 2.2 eV too low. Three more were stopped unfinished.", "properties": {"electron barrier": {"bar": "missed, with an error in a change of substrate of 0.63 eV, against a bar of 0.40 and 1.31 for predicting no change", "least_change_taken_as_resolved": "0.65 eV"}, "hole barrier": {"bar": "missed, with an error in a change of substrate of 0.80 eV, against a bar of 0.40 and 1.71 for predicting no change", "least_change_taken_as_resolved": "0.8 eV"}}, "failed": {"a barrier's change between two metals on one substrate": "an error of 0.44 eV, against a bar of 0.40 and 0.38 for predicting no change", "work of separation": "an error in a change of 1.04 J/m², against a bar of 0.45 and 0.54 for predicting no change"}}, "known_limit": "Against measurements of liquid metals on crystals with a gap, this method's works of separation did worse than predicting no change. They are those of ideal, clean faces, and can be many times the measured ones, above all on diamond, SiC and nitrides. Our DFT code often warns that a k-mesh, which is shifted off Γ, lacks the crystal's symmetry. For 107 bulk crystals with that warning, the HSE06 gaps were within 0.1 eV of VASP's. Its effect on the slabs is untested.", "warnings": ["Zn₂SnO₄ is a small ordered cell, which stands for a crystal whose mixed atoms are usually disordered. Its gap and band edges may differ from a random one's by a few tenths of an eV.", "Nothing tests how far the two crystals would react in time, or whether this interface could be grown. Other faces, endings or oxygen contents can give very different values."], "caution": "Some of these results are doubtful; see the notes after them.", "substrate": {"formula": "Zn2SnO4", "space_group": "Imma", "lattice_lengths_A": [5.984, 6.236, 8.66], "face": "(010)", "cells_in_the_ending": 1, "outer_planes_before_relaxing": "Sn₂O₄, Zn₄O₄ at 1.7 Å", "on_the_relaxed_bare_face": "each element's outermost atom lies at a depth of 0.0 Å for O, 0.2 Å for Sn and 1.5 Å for Zn", "hse06_gap_eV": 2.82, "r2scan_rvv10_gap_without_spin_orbit_coupling_eV": 1.53, "spin_orbit_coupling_included": true, "bare_ionisation_energy_eV": 7.07, "bare_electron_affinity_eV": 4.26}, "film": {"formula": "Na", "space_group": "Im-3m", "lattice_lengths_A": [4.183, 4.183, 4.183], "face": "(110)", "cells_in_the_ending": 1, "outer_planes_before_relaxing": "Na, Na at 3.0 Å", "note": "The lattice lengths are the unstrained crystal's, and the bare levels the strained film's.", "bare_work_function_eV": 2.87}, "fit": "4 cells of Na(110) on 1 of Zn₂SnO₄(010), with [1-10] along [100], in 51.8 Å² and 128 atoms; the film is strained by +3.5% and +1.1% in the plane and −2.1% along its normal", "values": {"electron_barrier_eV": 0.11, "hole_barrier_eV": 2.71, "work_of_separation_J_per_m2": 2.33, "shortest_distance_across_A": 2.17, "interface_dipole_eV": -1.49}, "standard_errors": {"electron_barrier_eV": 0.2, "hole_barrier_eV": 0.2, "interface_dipole_eV": 0.2}, "definitions": {"electron_barrier_eV": "The substrate's conduction edge less the Fermi level.", "hole_barrier_eV": "The Fermi level less the substrate's valence edge.", "work_of_separation_J_per_m2": "The energy to part the interface into two relaxed slabs, with the film still strained.", "shortest_distance_across_A": "The shortest distance between an atom of the substrate and one of the film.", "interface_dipole_eV": "How far joining raises the film's levels against the substrate's, from where a common vacuum level puts them.", "standard_errors": "Rough allowances for tied endings, a field in a slab, charge in r²SCAN's bands or a semimetal's gap on the k-mesh. They aren't statistical, and leave out the method's own error."}, "search": ["the learned potential PET-MAD, with D3's dispersion, relaxed 32 placings of 2 pairs of endings, and has a work of separation of 2.37 J/m² for this one", "Zn₂SnO₄ ends, before relaxing and in one cell of its face, in Sn₂O₄, Zn₄O₄ at 1.7 Å", "Zn₂SnO₄'s indices are on its ordered cell's axes, and its (010) is the (110) face of its parent spinel"], "other_endings": ["in the same DFT with Zn₂SnO₄ ending in Zn₄O₄, Sn₂O₄ at 1.6 Å, which ranks 1.24 J/m² behind: electron barrier −0.27 eV, hole barrier 3.08 eV, dipole −1.19 eV and work of separation 1.09 J/m², with a bare ionisation energy of 7.14 eV for Zn₂SnO₄ and Na–O nearest across (its joined cell's furthest atom, of Zn, moved 0.67 Å; less sure, for charge in r²SCAN's own bands and a negative barrier)"], "bonding": "shortest distance across 2.17 Å (Na–O, the film's atom first); contacts within 1.17 times their covalent radii and 0.7 Å of both atoms' shortest: Na–O 27.0 per nm² at 2.17–2.70 Å, Na–Zn 3.9 per nm² at 2.66 Å, Na–Sn 3.9 per nm² at 2.92–2.93 Å", "structure": {"cell_A": [[5.984, 0.0, 0.0], [0.0, 8.66, 0.0], [0.0, 0.0, 46.08]], "symbols": "Zn Zn Zn Zn O O O O O O Sn Sn O O Zn Zn Zn Zn O O O O O O Sn Sn O O Zn Zn Zn Zn O O O O O O Sn Sn O O Zn Zn Zn Zn O O O O O O Sn Sn O O Zn Zn Zn Zn O O O O O O Sn Sn O O Zn Zn Zn Zn O O O O O O Sn Sn O O Zn Zn Zn Zn O O O O O O Sn Sn O O Zn Zn Zn Zn O O O O O O Sn Sn O O Na Na Na Na Na Na Na Na Na Na Na Na Na Na Na Na", "substrate_atoms": 112, "positions_from_the_learned_potential_A": [[1.5, 6.5, 7.02], [4.49, 6.49, 7.02], [0.0, 3.57, 7.21], [2.99, 0.75, 7.21], [1.45, 8.42, 6.78], [1.54, 4.57, 6.78], [4.53, 8.42, 6.78], [4.45, 4.57, 6.78], [2.99, 6.36, 8.33], [0.0, 6.63, 8.33], [2.99, 4.29, 8.17], [0.0, 0.03, 8.17], [2.99, 2.26, 8.36], [5.98, 2.07, 8.36], [4.49, 2.16, 9.87], [1.5, 2.16, 9.87], [2.99, 7.51, 9.9], [0.0, 5.48, 9.91], [4.38, 4.27, 9.82], [4.59, 0.06, 9.82], [1.6, 4.27, 9.82], [1.39, 0.06, 9.82], [5.98, 2.04, 11.3], [2.99, 2.29, 11.3], [0.0, 0.0, 11.38], [2.99, 4.33, 11.38], [0.0, 6.62, 11.48], [2.99, 6.37, 11.48], [1.5, 6.49, 12.94], [4.49, 6.49, 12.94], [0.0, 3.11, 12.94], [2.99, 1.22, 12.94], [1.4, 8.65, 12.94], [1.59, 4.34, 12.94], [4.59, 8.65, 12.94], [4.39, 4.34, 12.94], [2.99, 6.37, 14.39], [5.98, 6.62, 14.39], [2.99, 4.33, 14.5], [5.98, 0.0, 14.5], [2.99, 2.29, 14.6], [5.98, 2.04, 14.6], [4.49, 2.16, 16.05], [1.5, 2.16, 16.05], [2.99, 7.44, 16.05], [0.0, 5.55, 16.05], [4.39, 4.32, 16.05], [4.59, 0.01, 16.05], [1.59, 4.32, 16.05], [1.4, 0.01, 16.05], [0.0, 2.04, 17.51], [2.99, 2.29, 17.51], [0.0, 0.0, 17.61], [2.99, 4.33, 17.61], [5.98, 6.62, 17.72], [2.99, 6.37, 17.72], [1.5, 6.49, 19.17], [4.49, 6.49, 19.17], [5.98, 3.11, 19.17], [2.99, 1.22, 19.17], [1.4, 8.65, 19.17], [1.59, 4.34, 19.17], [4.59, 8.65, 19.17], [4.39, 4.34, 19.17], [2.99, 6.37, 20.63], [5.98, 6.62, 20.63], [2.99, 4.33, 20.73], [0.0, 0.0, 20.73], [2.99, 2.29, 20.84], [0.0, 2.04, 20.84], [4.49, 2.16, 22.29], [1.5, 2.16, 22.29], [2.99, 7.44, 22.29], [0.0, 5.55, 22.29], [4.39, 4.32, 22.29], [4.59, 0.01, 22.29], [1.59, 4.32, 22.29], [1.4, 0.01, 22.29], [0.0, 2.04, 23.74], [2.99, 2.29, 23.74], [0.0, 0.0, 23.85], [2.99, 4.33, 23.85], [0.0, 6.62, 23.96], [2.99, 6.37, 23.96], [1.5, 6.5, 25.36], [4.49, 6.5, 25.36], [5.98, 3.09, 25.39], [3.0, 1.24, 25.39], [1.4, 0.01, 25.42], [1.59, 4.32, 25.42], [4.59, 0.01, 25.43], [4.39, 4.32, 25.43], [2.99, 6.32, 26.78], [5.98, 6.67, 26.79], [2.99, 4.29, 26.98], [0.0, 0.04, 26.98], [3.0, 2.26, 27.1], [5.98, 2.07, 27.11], [4.49, 2.17, 28.59], [1.5, 2.17, 28.55], [3.01, 7.31, 28.38], [5.97, 5.67, 28.38], [4.36, 4.4, 28.59], [4.61, 8.6, 28.58], [1.58, 4.39, 28.57], [1.41, 8.6, 28.57], [0.0, 1.97, 29.98], [3.0, 2.36, 29.98], [0.03, 8.45, 30.17], [2.95, 4.54, 30.17], [5.96, 6.3, 30.21], [3.02, 6.69, 30.21], [4.44, 2.16, 39.3], [4.44, 8.65, 36.41], [4.48, 2.13, 32.82], [3.11, 0.25, 30.36], [1.45, 4.32, 39.3], [1.45, 2.15, 36.41], [1.57, 4.27, 34.04], [1.5, 2.16, 31.61], [4.44, 6.49, 39.3], [4.44, 4.32, 36.41], [4.49, 6.51, 32.03], [5.86, 4.08, 30.37], [1.45, 8.65, 39.3], [1.45, 6.48, 36.41], [1.33, 0.04, 34.05], [1.5, 6.5, 31.79]], "relaxed_positions_A": [[1.5, 6.5, 7.02], [4.49, 6.49, 7.02], [0.0, 3.57, 7.21], [2.99, 0.75, 7.21], [1.45, 8.42, 6.78], [1.54, 4.57, 6.78], [4.53, 8.42, 6.78], [4.45, 4.57, 6.78], [2.99, 6.36, 8.33], [0.0, 6.63, 8.33], [2.99, 4.29, 8.17], [0.0, 0.03, 8.17], [2.99, 2.26, 8.36], [5.98, 2.07, 8.36], [4.49, 2.16, 9.87], [1.5, 2.16, 9.87], [2.99, 7.51, 9.9], [0.0, 5.48, 9.91], [4.38, 4.27, 9.82], [4.59, 0.06, 9.82], [1.6, 4.27, 9.82], [1.39, 0.06, 9.82], [5.98, 2.04, 11.3], [2.99, 2.29, 11.3], [0.0, 0.0, 11.38], [2.99, 4.33, 11.38], [0.0, 6.62, 11.48], [2.99, 6.37, 11.48], [1.5, 6.49, 12.94], [4.49, 6.49, 12.94], [0.0, 3.11, 12.94], [2.99, 1.22, 12.94], [1.4, 8.65, 12.94], [1.59, 4.34, 12.94], [4.59, 8.65, 12.94], [4.39, 4.34, 12.94], [2.99, 6.37, 14.39], [5.98, 6.62, 14.39], [2.99, 4.33, 14.5], [5.98, 0.0, 14.5], [2.99, 2.29, 14.6], [5.98, 2.04, 14.6], [4.49, 2.16, 16.05], [1.5, 2.16, 16.05], [2.99, 7.44, 16.05], [0.0, 5.55, 16.05], [4.39, 4.32, 16.05], [4.59, 0.01, 16.05], [1.59, 4.32, 16.05], [1.4, 0.01, 16.05], [0.0, 2.04, 17.51], [2.99, 2.29, 17.51], [0.0, 0.0, 17.61], [2.99, 4.33, 17.61], [5.98, 6.62, 17.72], [2.99, 6.37, 17.72], [1.5, 6.49, 19.17], [4.49, 6.49, 19.17], [5.98, 3.11, 19.17], [2.99, 1.22, 19.17], [1.4, 8.65, 19.17], [1.59, 4.34, 19.17], [4.59, 8.65, 19.17], [4.39, 4.34, 19.17], [2.99, 6.37, 20.63], [5.98, 6.62, 20.63], [2.99, 4.33, 20.73], [0.0, 0.0, 20.73], [2.99, 2.29, 20.84], [0.0, 2.04, 20.84], [4.49, 2.16, 22.29], [1.5, 2.16, 22.29], [2.99, 7.44, 22.29], [0.0, 5.55, 22.29], [4.39, 4.32, 22.29], [4.59, 0.01, 22.29], [1.59, 4.32, 22.29], [1.4, 0.01, 22.29], [0.0, 2.04, 23.74], [2.99, 2.29, 23.74], [0.0, 0.0, 23.85], [2.99, 4.33, 23.85], [0.0, 6.62, 23.96], [2.99, 6.37, 23.96], [1.5, 6.49, 25.38], [4.49, 6.49, 25.37], [5.98, 3.11, 25.4], [2.99, 1.22, 25.4], [1.4, 0.01, 25.41], [1.6, 4.32, 25.41], [4.59, 0.01, 25.41], [4.39, 4.32, 25.41], [3.0, 6.32, 26.79], [5.98, 6.66, 26.79], [2.99, 4.29, 26.98], [0.0, 0.04, 26.98], [3.0, 2.27, 27.08], [5.98, 2.06, 27.08], [4.49, 2.16, 28.59], [1.5, 2.16, 28.54], [3.04, 7.34, 28.39], [5.94, 5.65, 28.39], [4.33, 4.4, 28.59], [4.65, 8.58, 28.59], [1.55, 4.4, 28.51], [1.44, 8.59, 28.51], [0.02, 1.94, 29.93], [2.97, 2.38, 29.93], [0.14, 8.43, 30.15], [2.86, 4.56, 30.15], [5.97, 6.28, 30.21], [3.0, 6.71, 30.22], [4.45, 2.17, 40.09], [4.45, 8.66, 37.19], [4.46, 2.17, 33.95], [3.24, 0.3, 30.48], [1.45, 4.34, 40.09], [1.45, 2.17, 37.19], [1.52, 4.34, 34.46], [1.49, 2.16, 31.69], [4.45, 6.5, 40.09], [4.45, 4.33, 37.19], [4.49, 6.49, 31.96], [5.74, 4.02, 30.48], [1.45, 8.67, 40.09], [1.45, 6.5, 37.19], [1.4, -0.01, 34.45], [1.5, 6.49, 31.87]], "largest_force_eV_per_A": 0.031}, "notes_on_the_results": {"warnings": ["The Fermi level has reached r²SCAN's own conduction band, whose carriers hold it back, so the barriers are less sure. The edges are read just behind the relaxed atoms.", "The joined cell has rearranged, moving an atom of Na in Na by 2.3 Å, and another search could end elsewhere."]}, "run_times": ["structure search with the learned potential PET-MAD and D3 (128 atoms): 357 s on 16 vCPUs (AMD EPYC).", "r²SCAN+rVV10 potentials and edges of a bulk crystal in our DFT code (14 atoms): 10 s on 16 vCPUs (AMD EPYC).", "HSE06 band edges of a bulk crystal in our DFT code (14 atoms): 15 s on 16 vCPUs (AMD EPYC).", "r²SCAN+rVV10 relaxation of a slab in our DFT code (128 atoms): 1,848 s on 16 vCPUs (Intel Xeon).", "r²SCAN+rVV10 single point of a slab in our DFT code (128 atoms): 2,026 s on 16 vCPUs (Intel Xeon).", "r²SCAN+rVV10 relaxation of a slab in our DFT code, 4 runs (16 to 128 atoms): 24 to 289 s each on 16 vCPUs (Intel Xeon).", "r²SCAN+rVV10 single point of a slab in our DFT code, 4 runs (16 to 128 atoms): 13 to 434 s each on 16 vCPUs (AMD EPYC, Intel Xeon)."]}